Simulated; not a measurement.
{"series": "Adsorption of EtOH on NHx-ended nitrides", "what_changes": "the nitride", "about": "These values are gathered from the members' own records, and the series may have further members that aren't given here. A pair of members is compared in the methods that have both. The methods disagree on it if two put it in opposite orders, each by more than any stated margin, and it's otherwise too close to tell if one is within that margin. Signs are counted likewise. A percentage is null where the mean size is within the margin. Agreement between methods doesn't show that they're right.", "quantities": [{"quantity": "adsorption energy, in eV", "methods_and_checks": ["Plane-wave PAW DFT, with one adsorbate in a periodic slab's cell. A learned potential proposed the poses, r²SCAN+rVV10 relaxed the best, and the other functionals took its lowest structure, which they relaxed again on metals and left as it was elsewhere, so another form may be lower in them. Each value is for the lowest structure found in which the adsorbate stays whole, counted from the clean slab and the free adsorbate, and is negative for binding. A member that reacted in every start, or in effect in its lowest structure, is missing. Reactions weren't searched for and no barrier was calculated, so a member with no remark on a lower product may be only metastable too. Members can also differ in their cell, as each one's coverage shows, and unlike surfaces in their slab's thickness and in how fully they're ended."], "members": [{"member": "AlN(0001), with NH₂ on three in four of the top Al atoms and NH₃ on the rest", "note": "1.0 per nm²; hydrogen-bonded; its class is unchecked against measurements", "r²SCAN+rVV10": -0.48, "rev-vdW-DF2": -0.42, "RPBE-D3": -0.46, "HSE06-D3": -0.46, "ωB97M-V": -0.46}, {"member": "β-Si₃N₄(0001) with 6.0 NH₂ and 6.0 NH per nm²", "note": "0.7 per nm²; hydrogen-bonded; its class is unchecked against measurements", "r²SCAN+rVV10": -0.57, "rev-vdW-DF2": -0.52, "RPBE-D3": -0.58, "HSE06-D3": -0.55, "ωB97M-V": -0.54}, {"member": "TiN(111), with a full layer of NH in the places of the next N", "note": "1.1 per nm²; hydrogen-bonded; its class is unchecked against measurements", "r²SCAN+rVV10": -0.49, "rev-vdW-DF2": -0.4, "vdW-DF2": -0.36}, {"member": "GaN(0001), with NH₂ on three in four of the top Ga atoms and NH₃ on the rest", "note": "1.0 per nm²; hydrogen-bonded; its class is unchecked against measurements", "r²SCAN+rVV10": -0.48, "rev-vdW-DF2": -0.4, "RPBE-D3": -0.43, "HSE06-D3": -0.45, "ωB97M-V": -0.44}, {"member": "θ-TaN(0001), with a full layer of NH in the places of the next N", "note": "1.1 per nm²; hydrogen-bonded; its class is unchecked against measurements", "r²SCAN+rVV10": -0.48, "rev-vdW-DF2": -0.39, "vdW-DF2": -0.36}], "agreement": {"margin": 0.05, "all methods": {"on_each_member's_sign": {"agree": 5, "disagree": 0}, "on_each_pair's_order": {"agree": 4, "disagree": 0, "too_close_to_tell": 6}}, "rev-vdW-DF2 against r²SCAN+rVV10": {"on_each_member's_sign": {"agree": 5, "disagree": 0}, "on_each_pair's_order": {"agree": 4, "disagree": 0, "too_close_to_tell": 6}, "mean_difference": 0.074, "mean_absolute_difference_as_percent_of_the_mean_size": 14.8, "mean_absolute_difference_in_changes_between_members_as_percent_of_their_mean_size": null}, "RPBE-D3 against r²SCAN+rVV10": {"on_each_member's_sign": {"agree": 3, "disagree": 0}, "on_each_pair's_order": {"agree": 2, "disagree": 0, "too_close_to_tell": 1}, "mean_difference": 0.02, "mean_absolute_difference_as_percent_of_the_mean_size": 5.2, "mean_absolute_difference_in_changes_between_members_as_percent_of_their_mean_size": 66.7}, "HSE06-D3 against r²SCAN+rVV10": {"on_each_member's_sign": {"agree": 3, "disagree": 0}, "on_each_pair's_order": {"agree": 2, "disagree": 0, "too_close_to_tell": 1}, "mean_difference": 0.0233, "mean_absolute_difference_as_percent_of_the_mean_size": 4.6, "mean_absolute_difference_in_changes_between_members_as_percent_of_their_mean_size": 11.1}, "ωB97M-V against r²SCAN+rVV10": {"on_each_member's_sign": {"agree": 3, "disagree": 0}, "on_each_pair's_order": {"agree": 2, "disagree": 0, "too_close_to_tell": 1}, "mean_difference": 0.03, "mean_absolute_difference_as_percent_of_the_mean_size": 5.9, "mean_absolute_difference_in_changes_between_members_as_percent_of_their_mean_size": 22.2}, "vdW-DF2 against r²SCAN+rVV10": {"on_each_member's_sign": {"agree": 2, "disagree": 0}, "on_each_pair's_order": {"agree": 0, "disagree": 0, "too_close_to_tell": 1}, "mean_difference": 0.125, "mean_absolute_difference_as_percent_of_the_mean_size": 25.8, "mean_absolute_difference_in_changes_between_members_as_percent_of_their_mean_size": null}}}]}